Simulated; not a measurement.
{"material": "P6₃cm GdInO₃(11-20) on Pnma LaYO₃(110)", "family": "junctions of semiconductors and insulators", "design": {"substrate": "LaYO3", "film": "GdInO3", "fit": 1}, "method": "One abrupt interface between two stoichiometric slabs in vacuum, at 0 K, with the film strained to the substrate. Indices are on the axes of each space group's standard setting. Each crystal was relaxed beforehand in r²SCAN+rVV10 in VASP. The learned potential PET-MAD ranked its faces and endings, and with D3 chose the arrangement, and but for magnetic metals and some other magnets set the film's thinning and inner displacements and each slab's far face, which DFT holds as they are. r²SCAN+rVV10 in our DFT code (PAW, 480 eV, dipole correction) relaxed up to 6 Å on each side of the interface, and the same atoms of each slab alone, for up to three pairs of endings. The values are those of the pair with the highest work of separation less the cost of its two cuts, which is the potential's less what the bare slabs gain in DFT. Band edges are those of the unstrained bulk crystals in HSE06, plus any spin–orbit shift from r²SCAN in VASP, lined up by the atoms' potentials in each slab's middle, and followed to the interface along any field there.", "check_against_measurements": {"summary": "The valence offsets were compared with published measurements on 103 pairs, whatever face was measured, and the conduction offsets on 40, many of them derived from measured gaps. They were 0.91 and 0.93 eV off (root mean square). Half of the valence offsets were within 0.38 eV, but 19 missed by over 1 eV, and the worst by 3.9 eV. Sorted afterwards, those with a face that is said to be made neutral by a partly filled plane, or with a warning of a field, did no better than predicting no change, and those with a gap of over 6 eV were about 1.2 eV off. The work and the dipole are unchecked. About a fifth of the library was added after this comparison: most of its magnets, ordered alloys and semimetals, every crystal of over 24 atoms, and those with Pr, Nd or a noble gas.", "properties": {"valence offset": {"bar": "missed, with a mean error in a change of 0.92 eV, against a bar of 0.35 and 1.76 for predicting no change", "least_change_taken_as_resolved": "0.95 eV"}, "conduction offset": {"bar": "missed, with a mean error in a change of 0.70 eV, against a bar of 0.35 and 1.42 for predicting no change", "least_change_taken_as_resolved": "0.95 eV"}}}, "known_limit": "Where our DFT code holds a lanthanide's 4f shell in the core, it uses pslibrary's PAW files with an added f projector. That projector was set by agreement with VASP, so a repeat in VASP isn't wholly independent.", "warnings": ["The 4f electrons of Gd are held in the core, as for a trivalent atom, by pslibrary's PAW files with an added f projector that was set by agreement with VASP.", "Only those faces of GdInO₃ that have small cells were tried, so it may have one of lower energy.", "Nothing tests how far the two crystals would react in time, or whether this interface could be grown. Other faces, endings or oxygen contents can give very different values."], "caution": "Some of these results are doubtful; see the notes after them.", "substrate": {"formula": "LaYO3", "space_group": "Pnma", "lattice_lengths_A": [6.075, 8.487, 5.868], "face": "(110)", "cells_in_the_ending": 1, "outer_planes_before_relaxing": "La, O₂ at 0.4 Å, O at 0.9 Å, Y₂ at 1.5 Å (the cut goes through a plane of LaO₃, and leaves it partly filled, with O₂)", "on_the_relaxed_bare_face": "each element's outermost atom lies at a depth of 0.0 Å for La, 0.2 Å for O and 1.3 Å for Y", "hse06_gap_eV": 6.36, "r2scan_rvv10_gap_without_spin_orbit_coupling_eV": 4.99, "spin_orbit_coupling_included": true, "bare_ionisation_energy_eV": 5.28, "bare_electron_affinity_eV": -1.08}, "film": {"formula": "GdInO3", "space_group": "P6_3cm", "lattice_lengths_A": [6.323, 6.323, 12.297], "face": "(11-20)", "cells_in_the_ending": 1, "outer_planes_before_relaxing": "In₃O₅, O at 0.4 Å, Gd₆O₆ at 1.2 Å, In₃O₅ at 2.3 Å", "on_the_relaxed_bare_face": "each element's outermost atom lies at a depth of 0.0 Å for O, 0.3 Å for In and 1.3 Å for Gd", "note": "The lattice lengths are the unstrained crystal's, and the bare levels the strained film's.", "hse06_gap_eV": 3.54, "r2scan_rvv10_gap_without_spin_orbit_coupling_eV": 2.57, "spin_orbit_coupling_included": true, "bare_ionisation_energy_eV": 7.04, "bare_electron_affinity_eV": 3.5}, "fit": "1 cell of GdInO₃(11-20) on 2 of LaYO₃(110), with [1-100] along [1-10], in 122.5 Å² and 340 atoms; the film is strained by −4.6% and −4.7% in the plane and +4.9% along its normal", "values": {"valence_offset_eV": -0.08, "conduction_offset_eV": -2.9, "work_of_separation_J_per_m2": 1.27, "shortest_distance_across_A": 2.17, "interface_dipole_eV": 1.68, "alignment": "between types I and II, as the two valence edges are nearly level"}, "standard_errors": {}, "definitions": {"valence_offset_eV": "The film's valence edge less the substrate's.", "conduction_offset_eV": "The film's conduction edge less the substrate's.", "work_of_separation_J_per_m2": "The energy to part the interface into two relaxed slabs, with the film still strained.", "shortest_distance_across_A": "The shortest distance between an atom of the substrate and one of the film.", "interface_dipole_eV": "How far joining raises the film's levels against the substrate's, from where a common vacuum level puts them."}, "search": ["the learned potential PET-MAD, with D3's dispersion, relaxed 32 placings, and has a work of separation of 1.31 J/m² for this one", "LaYO₃ ends, before relaxing and in one cell of its face, in La, O₂ at 0.4 Å, O at 0.9 Å, Y₂ at 1.5 Å (the cut goes through a plane of LaO₃, and leaves it partly filled, with O₂)", "GdInO₃ ends, before relaxing and in one cell of its face, in In₃O₅, O at 0.4 Å, Gd₆O₆ at 1.2 Å, In₃O₅ at 2.3 Å", "the potential has no spin, and was given Y in place of Gd"], "other_endings": [], "bonding": "shortest distance across 2.17 Å (In–O, the film's atom first); contacts within 1.17 times their covalent radii and 0.7 Å of both atoms' shortest: In–O 4.9 per nm² at 2.17–2.36 Å, O–Y 4.1 per nm² at 2.23–2.84 Å, Gd–O 1.6 per nm² at 2.35–2.54 Å, O–La 3.3 per nm² at 2.36–3.01 Å", "structure": {"cell_A": [[0.0, 10.437, 0.0], [-11.735, 0.0, 0.0], [0.0, 0.0, 53.76]], "symbols": "La O O O Y Y O O La O O La O O Y Y O O La O O La O O Y Y O O La O O La O O Y Y O O La O O La O O Y Y O O La O O La O O Y Y O O La O O La O O Y Y O O La O O La O O Y Y O O O La La O O O Y Y O O La O O La O O Y Y O O La O O La O O Y Y O O La O O La O O Y Y O O La O O La O O Y Y O O La O O La O O Y Y O O La O O La O O Y Y O O La O O La O O Y Y O O O La O O O In In In O O O Gd Gd Gd Gd Gd Gd O O O O O O O O O In In In O O O O O O In In In O O O Gd Gd Gd Gd Gd Gd O O O O O O O O O In In In O O O O O O In In In O O O Gd Gd Gd Gd Gd Gd O O O O O O O O O In In In O O O O O O In In In O O O Gd Gd Gd Gd Gd Gd O O O O O O O O O In In In O O O O O O In In In O O O Gd Gd Gd Gd Gd Gd O O O O O O O O O In In In O O O O O O In In In O O O Gd Gd Gd Gd Gd Gd O O O O O O O O O In In In O O O", "substrate_atoms": 160, "positions_from_the_learned_potential_A": [[-5.87, 0.41, 7.11], [-4.89, 8.81, 7.43], [-2.14, 0.08, 7.52], [-0.75, 2.58, 7.8], [-2.75, 2.03, 8.49], [-5.81, 7.21, 8.52], [-4.65, 0.8, 9.04], [-3.67, 3.8, 9.38], [-3.14, 9.2, 9.27], [-0.92, 5.61, 9.69], [-4.12, 7.03, 9.75], [-11.73, 3.44, 9.84], [-0.82, 8.65, 9.86], [-1.83, 1.31, 10.27], [-5.87, 0.15, 10.9], [-2.88, 5.4, 10.74], [-4.07, 9.46, 11.46], [-5.13, 2.08, 11.81], [-5.77, 7.22, 11.87], [-1.82, 3.84, 12.03], [-4.67, 5.17, 12.17], [-2.85, 1.76, 12.36], [-2.17, 6.89, 12.38], [-1.13, 10.0, 12.69], [-2.93, 8.84, 13.31], [-5.87, 3.62, 13.31], [-4.74, 7.68, 13.93], [-3.7, 0.34, 14.25], [-3.03, 5.52, 14.3], [-1.13, 2.06, 14.48], [-4.06, 3.41, 14.61], [-0.09, 10.39, 14.79], [-0.76, 5.13, 14.84], [-1.81, 8.23, 15.16], [-5.87, 7.07, 15.78], [-2.93, 1.85, 15.78], [-4.06, 5.91, 16.4], [-5.1, 9.01, 16.72], [-5.77, 3.75, 16.77], [-1.81, 0.29, 16.95], [-4.74, 1.64, 17.08], [-2.84, 8.62, 17.26], [-2.17, 3.37, 17.31], [-1.13, 6.47, 17.63], [-2.93, 5.3, 18.25], [-5.87, 0.08, 18.25], [-4.74, 4.14, 18.87], [-3.7, 7.24, 19.19], [-3.03, 1.99, 19.24], [-1.13, 8.96, 19.42], [-4.06, 10.31, 19.55], [-0.09, 6.85, 19.73], [-0.76, 1.6, 19.78], [-1.81, 4.7, 20.1], [-5.87, 3.54, 20.72], [-2.93, 8.75, 20.72], [-3.97, 2.5, 21.37], [-4.98, 5.46, 21.71], [-5.74, 0.34, 21.8], [-1.74, 7.17, 21.8], [-4.68, 8.64, 22.2], [-2.72, 5.14, 22.24], [-2.23, 10.36, 22.19], [-1.08, 3.1, 22.67], [-2.79, 1.81, 23.16], [-5.82, 6.98, 23.25], [-4.7, 0.9, 23.89], [-3.5, 3.63, 24.99], [-3.2, 9.03, 24.21], [-1.16, 5.38, 24.47], [-3.87, 6.69, 24.52], [-11.65, 3.39, 24.84], [-0.99, 8.61, 24.45], [-1.78, 1.2, 25.05], [-6.32, 10.03, 25.9], [-2.72, 5.56, 25.94], [-4.14, 9.84, 26.17], [-5.94, 1.74, 26.54], [-10.15, 4.82, 26.4], [-3.57, 1.54, 26.6], [-11.73, 0.41, 7.11], [-10.76, 8.81, 7.43], [-8.01, 0.08, 7.52], [-6.62, 2.58, 7.8], [-8.62, 2.03, 8.49], [-11.68, 7.21, 8.52], [-10.52, 0.8, 9.04], [-9.54, 3.8, 9.38], [-9.0, 9.2, 9.27], [-6.78, 5.61, 9.69], [-9.98, 7.03, 9.75], [-5.86, 3.44, 9.84], [-6.68, 8.65, 9.86], [-7.7, 1.31, 10.27], [-0.01, 0.15, 10.9], [-8.75, 5.4, 10.74], [-9.94, 9.46, 11.46], [-11.0, 2.08, 11.81], [-11.63, 7.22, 11.87], [-7.69, 3.84, 12.03], [-10.53, 5.17, 12.17], [-8.72, 1.76, 12.36], [-8.04, 6.89, 12.38], [-6.99, 10.0, 12.69], [-8.8, 8.84, 13.31], [0.0, 3.62, 13.31], [-10.61, 7.68, 13.93], [-9.56, 0.34, 14.25], [-8.89, 5.52, 14.3], [-6.99, 2.06, 14.48], [-9.93, 3.41, 14.61], [-5.96, 10.39, 14.79], [-6.63, 5.13, 14.84], [-7.68, 8.23, 15.16], [0.0, 7.07, 15.78], [-8.8, 1.85, 15.78], [-9.93, 5.91, 16.4], [-10.97, 9.01, 16.72], [-11.64, 3.75, 16.77], [-7.68, 0.29, 16.95], [-10.61, 1.64, 17.08], [-8.71, 8.62, 17.26], [-8.04, 3.37, 17.31], [-6.99, 6.47, 17.63], [-8.8, 5.3, 18.25], [0.0, 0.08, 18.25], [-10.61, 4.14, 18.87], [-9.56, 7.24, 19.19], [-8.89, 1.99, 19.24], [-6.99, 8.96, 19.42], [-9.93, 10.31, 19.55], [-5.96, 6.85, 19.73], [-6.63, 1.6, 19.78], [-7.68, 4.7, 20.1], [0.0, 3.54, 20.72], [-8.8, 8.75, 20.72], [-9.98, 2.3, 21.25], [-11.06, 5.47, 21.67], [-11.68, 0.13, 21.66], [-7.52, 7.2, 21.76], [-10.64, 8.5, 21.97], [-8.77, 5.19, 22.24], [-7.99, 10.22, 22.11], [-6.82, 2.62, 22.53], [-8.8, 1.67, 22.96], [-0.02, 6.97, 23.32], [-10.64, 0.46, 23.7], [-9.37, 3.42, 24.14], [-9.04, 8.95, 24.06], [-6.98, 5.26, 23.88], [-9.65, 6.64, 24.03], [-5.75, 3.4, 24.53], [-6.99, 8.06, 24.94], [-7.86, 0.57, 24.74], [-0.16, 10.28, 25.54], [-8.2, 5.95, 25.6], [-10.24, 8.74, 26.23], [-10.48, 1.57, 26.43], [-6.95, 4.39, 26.49], [-8.3, 2.4, 26.13], [-6.15, 8.38, 46.65], [-2.29, 5.01, 46.52], [-2.29, 1.32, 46.52], [-4.28, 4.9, 46.39], [-4.28, 1.42, 46.39], [-4.16, 8.38, 46.39], [-6.28, 4.8, 46.5], [-6.28, 1.52, 46.5], [-2.18, 8.38, 46.39], [-1.68, 3.16, 45.24], [-7.38, 3.16, 45.34], [-1.13, 10.15, 45.32], [-6.89, 6.66, 45.28], [-1.13, 6.61, 45.32], [-6.89, 10.09, 45.28], [-9.62, 3.16, 45.47], [-4.0, 3.16, 45.2], [-10.58, 10.13, 45.49], [-4.52, 6.64, 45.21], [-10.58, 6.64, 45.49], [-4.52, 10.12, 45.21], [-8.09, 8.38, 44.51], [-0.44, 1.63, 44.34], [-0.44, 4.7, 44.35], [-10.15, 8.38, 44.44], [-10.11, 1.42, 44.44], [-10.1, 4.9, 44.44], [-8.05, 1.21, 44.21], [-8.05, 5.1, 44.21], [-0.48, 8.38, 44.08], [-6.32, 3.16, 43.39], [-2.21, 10.31, 43.31], [-2.21, 6.46, 43.3], [-4.23, 10.13, 43.13], [-4.23, 6.63, 43.12], [-4.29, 3.16, 43.12], [-6.27, 9.94, 43.13], [-6.27, 6.81, 43.12], [-2.26, 3.17, 43.0], [-1.52, 8.39, 42.11], [-7.47, 8.37, 42.1], [-1.07, 4.9, 42.12], [-7.05, 1.4, 42.1], [-1.07, 1.43, 42.12], [-7.05, 4.9, 42.1], [-9.78, 8.38, 42.24], [-3.86, 8.38, 42.01], [-10.4, 4.91, 42.24], [-4.61, 1.42, 42.0], [-10.4, 1.43, 42.23], [-4.61, 4.9, 42.0], [-8.1, 3.15, 41.21], [-0.42, 6.8, 41.09], [-0.42, 9.99, 41.09], [-10.11, 3.17, 41.02], [-10.12, 6.65, 41.02], [-10.12, 10.13, 41.03], [-8.1, 6.47, 40.9], [-8.09, 10.25, 40.9], [-0.41, 3.18, 40.81], [-6.28, 8.4, 40.14], [-2.23, 5.04, 40.05], [-2.23, 1.25, 40.05], [-4.25, 4.91, 39.92], [-4.25, 1.43, 39.93], [-4.25, 8.39, 39.93], [-6.29, 4.77, 39.86], [-6.28, 1.58, 39.86], [-2.23, 8.36, 39.74], [-1.55, 3.16, 38.83], [-7.42, 3.16, 38.81], [-1.13, 10.12, 38.83], [-7.0, 6.64, 38.8], [-1.13, 6.64, 38.83], [-7.0, 10.12, 38.8], [-9.76, 3.16, 38.9], [-3.89, 3.16, 38.73], [-10.43, 10.13, 38.91], [-4.57, 6.65, 38.73], [-10.43, 6.65, 38.9], [-4.57, 10.13, 38.73], [-8.1, 8.36, 37.89], [-0.42, 1.58, 37.77], [-0.42, 4.77, 37.77], [-10.11, 8.39, 37.71], [-10.12, 1.43, 37.7], [-10.12, 4.91, 37.71], [-8.1, 1.25, 37.58], [-8.09, 5.03, 37.59], [-0.41, 8.4, 37.49], [-6.28, 3.18, 36.82], [-2.23, 10.25, 36.73], [-2.23, 6.47, 36.73], [-4.25, 10.13, 36.61], [-4.25, 6.65, 36.61], [-4.25, 3.17, 36.61], [-6.29, 9.99, 36.54], [-6.28, 6.8, 36.54], [-2.23, 3.15, 36.42], [-1.55, 8.37, 35.51], [-7.42, 8.37, 35.49], [-1.13, 4.9, 35.51], [-7.0, 1.42, 35.49], [-1.13, 1.42, 35.51], [-7.0, 4.9, 35.48], [-9.76, 8.38, 35.59], [-3.89, 8.38, 35.41], [-10.43, 4.91, 35.59], [-4.57, 1.43, 35.41], [-10.43, 1.43, 35.58], [-4.57, 4.91, 35.41], [-8.1, 3.15, 34.57], [-0.42, 6.8, 34.45], [-0.42, 9.99, 34.45], [-10.11, 3.17, 34.39], [-10.12, 6.65, 34.39], [-10.12, 10.13, 34.39], [-8.1, 6.47, 34.27], [-8.09, 10.25, 34.27], [-0.41, 3.18, 34.18], [-6.28, 8.4, 33.5], [-2.23, 5.04, 33.41], [-2.23, 1.25, 33.41], [-4.25, 4.91, 33.29], [-4.25, 1.43, 33.29], [-4.25, 8.39, 33.29], [-6.29, 4.77, 33.23], [-6.28, 1.58, 33.23], [-2.24, 8.39, 33.16], [-1.6, 3.14, 32.28], [-7.37, 3.2, 32.18], [-1.11, 10.11, 32.28], [-6.96, 6.62, 32.18], [-1.14, 6.65, 32.27], [-6.97, 10.12, 32.22], [-9.69, 3.18, 32.29], [-3.97, 3.18, 32.08], [-10.34, 10.11, 32.29], [-4.61, 6.65, 32.02], [-10.43, 6.66, 32.29], [-4.57, 10.13, 32.11], [-8.08, 8.34, 31.23], [-0.34, 1.57, 31.32], [-0.44, 4.73, 31.27], [-10.14, 8.37, 31.11], [-10.02, 1.43, 31.17], [-10.15, 4.93, 31.13], [-7.97, 1.3, 30.97], [-8.13, 5.09, 30.95], [-0.43, 8.4, 30.94], [-6.2, 3.38, 30.02], [-2.17, 10.28, 30.23], [-2.22, 6.56, 30.28], [-4.2, 10.05, 30.0], [-4.23, 6.59, 29.8], [-4.17, 3.32, 29.88], [-6.26, 9.91, 29.93], [-6.28, 6.65, 29.68], [-2.17, 3.08, 30.04], [-1.54, 8.4, 29.0], [-7.58, 8.33, 29.06], [-1.3, 4.92, 29.17], [-6.81, 1.42, 29.02], [-1.04, 1.4, 29.21], [-7.36, 4.89, 28.77], [-9.95, 8.45, 29.02], [-3.76, 8.38, 28.85], [-10.65, 5.14, 29.09], [-4.4, 1.43, 28.91], [-10.54, 1.36, 29.15], [-3.68, 4.93, 28.44], [-8.45, 2.95, 28.4], [-0.97, 6.64, 27.58], [-0.69, 10.11, 27.74], [-10.52, 3.31, 27.97], [-10.54, 6.77, 27.53], [-10.04, 10.21, 27.8], [-8.34, 6.68, 27.7], [-7.84, 10.24, 27.67], [-0.87, 3.23, 27.57]], "relaxed_positions_A": [[-5.87, 0.41, 7.11], [-4.89, 8.81, 7.43], [-2.14, 0.08, 7.52], [-0.75, 2.58, 7.8], [-2.75, 2.03, 8.49], [-5.81, 7.21, 8.52], [-4.65, 0.8, 9.04], [-3.67, 3.8, 9.38], [-3.14, 9.2, 9.27], [-0.92, 5.61, 9.69], [-4.12, 7.03, 9.75], [-11.73, 3.44, 9.84], [-0.82, 8.65, 9.86], [-1.83, 1.31, 10.27], [-5.87, 0.15, 10.9], [-2.88, 5.4, 10.74], [-4.07, 9.46, 11.46], [-5.13, 2.08, 11.81], [-5.77, 7.22, 11.87], [-1.82, 3.84, 12.03], [-4.67, 5.17, 12.17], [-2.85, 1.76, 12.36], [-2.17, 6.89, 12.38], [-1.13, 10.0, 12.69], [-2.93, 8.84, 13.31], [-5.87, 3.62, 13.31], [-4.74, 7.68, 13.93], [-3.7, 0.34, 14.25], [-3.03, 5.52, 14.3], [-1.13, 2.06, 14.48], [-4.06, 3.41, 14.61], [-0.09, 10.39, 14.79], [-0.76, 5.13, 14.84], [-1.81, 8.23, 15.16], [-5.87, 7.07, 15.78], [-2.93, 1.85, 15.78], [-4.06, 5.91, 16.4], [-5.1, 9.01, 16.72], [-5.77, 3.75, 16.77], [-1.81, 0.29, 16.95], [-4.74, 1.64, 17.08], [-2.84, 8.62, 17.26], [-2.17, 3.37, 17.31], [-1.13, 6.47, 17.63], [-2.93, 5.3, 18.25], [-5.87, 0.08, 18.25], [-4.74, 4.14, 18.87], [-3.7, 7.24, 19.19], [-3.03, 1.99, 19.24], [-1.13, 8.96, 19.42], [-4.06, 10.31, 19.55], [-0.09, 6.85, 19.73], [-0.76, 1.6, 19.78], [-1.81, 4.7, 20.1], [-5.87, 3.54, 20.72], [-2.93, 8.75, 20.72], [-3.99, 2.5, 21.41], [-4.99, 5.44, 21.74], [-5.74, 0.34, 21.8], [-1.75, 7.19, 21.83], [-4.68, 8.63, 22.2], [-2.73, 5.14, 22.25], [-2.25, 10.37, 22.2], [-1.06, 3.04, 22.67], [-2.81, 1.82, 23.18], [-5.81, 6.98, 23.25], [-4.73, 0.87, 23.94], [-3.49, 3.61, 24.95], [-3.17, 9.03, 24.2], [-1.15, 5.37, 24.46], [-3.85, 6.67, 24.5], [-11.61, 3.38, 24.79], [-0.97, 8.6, 24.46], [-1.81, 1.13, 25.04], [-6.26, 10.05, 25.84], [-2.7, 5.54, 25.91], [-4.11, 9.83, 26.19], [-5.94, 1.72, 26.61], [-10.16, 4.83, 26.42], [-3.54, 1.54, 26.6], [-11.73, 0.41, 7.11], [-10.76, 8.81, 7.43], [-8.01, 0.08, 7.52], [-6.62, 2.58, 7.8], [-8.62, 2.03, 8.49], [-11.68, 7.21, 8.52], [-10.52, 0.8, 9.04], [-9.54, 3.8, 9.38], [-9.0, 9.2, 9.27], [-6.78, 5.61, 9.69], [-9.98, 7.03, 9.75], [-5.86, 3.44, 9.84], [-6.68, 8.65, 9.86], [-7.7, 1.31, 10.27], [-0.01, 0.15, 10.9], [-8.75, 5.4, 10.74], [-9.94, 9.46, 11.46], [-11.0, 2.08, 11.81], [-11.63, 7.22, 11.87], [-7.69, 3.84, 12.03], [-10.53, 5.17, 12.17], [-8.72, 1.76, 12.36], [-8.04, 6.89, 12.38], [-6.99, 10.0, 12.69], [-8.8, 8.84, 13.31], [0.0, 3.62, 13.31], [-10.61, 7.68, 13.93], [-9.56, 0.34, 14.25], [-8.89, 5.52, 14.3], [-6.99, 2.06, 14.48], [-9.93, 3.41, 14.61], [-5.96, 10.39, 14.79], [-6.63, 5.13, 14.84], [-7.68, 8.23, 15.16], [0.0, 7.07, 15.78], [-8.8, 1.85, 15.78], [-9.93, 5.91, 16.4], [-10.97, 9.01, 16.72], [-11.64, 3.75, 16.77], [-7.68, 0.29, 16.95], [-10.61, 1.64, 17.08], [-8.71, 8.62, 17.26], [-8.04, 3.37, 17.31], [-6.99, 6.47, 17.63], [-8.8, 5.3, 18.25], [0.0, 0.08, 18.25], [-10.61, 4.14, 18.87], [-9.56, 7.24, 19.19], [-8.89, 1.99, 19.24], [-6.99, 8.96, 19.42], [-9.93, 10.31, 19.55], [-5.96, 6.85, 19.73], [-6.63, 1.6, 19.78], [-7.68, 4.7, 20.1], [0.0, 3.54, 20.72], [-8.8, 8.75, 20.72], [-9.97, 2.34, 21.27], [-11.06, 5.45, 21.71], [-11.69, 0.13, 21.67], [-7.52, 7.21, 21.79], [-10.63, 8.51, 21.99], [-8.75, 5.18, 22.23], [-7.99, 10.22, 22.12], [-6.83, 2.64, 22.53], [-8.79, 1.67, 22.95], [-0.01, 6.97, 23.32], [-10.64, 0.5, 23.72], [-9.33, 3.43, 24.16], [-9.03, 8.95, 24.06], [-6.98, 5.26, 23.89], [-9.65, 6.64, 24.05], [-5.76, 3.4, 24.51], [-6.97, 8.08, 24.93], [-7.82, 0.6, 24.73], [-0.15, 10.28, 25.53], [-8.21, 5.93, 25.6], [-10.24, 8.74, 26.25], [-10.49, 1.59, 26.46], [-6.95, 4.38, 26.5], [-8.3, 2.39, 26.15], [-6.15, 8.38, 46.74], [-2.28, 5.02, 46.62], [-2.28, 1.32, 46.62], [-4.28, 4.91, 46.49], [-4.28, 1.43, 46.49], [-4.15, 8.38, 46.48], [-6.27, 4.81, 46.59], [-6.27, 1.52, 46.59], [-2.17, 8.39, 46.48], [-1.68, 3.17, 45.33], [-7.38, 3.17, 45.44], [-1.12, 10.16, 45.41], [-6.88, 6.67, 45.37], [-1.12, 6.62, 45.41], [-6.88, 10.1, 45.38], [-9.61, 3.17, 45.57], [-3.99, 3.17, 45.29], [-10.58, 10.14, 45.58], [-4.52, 6.65, 45.3], [-10.58, 6.65, 45.58], [-4.51, 10.12, 45.3], [-8.08, 8.38, 44.61], [-0.43, 1.64, 44.44], [-0.43, 4.71, 44.44], [-10.14, 8.39, 44.53], [-10.1, 1.43, 44.53], [-10.1, 4.91, 44.53], [-8.05, 1.22, 44.3], [-8.05, 5.11, 44.3], [-0.48, 8.39, 44.17], [-6.31, 3.16, 43.49], [-2.21, 10.32, 43.4], [-2.21, 6.47, 43.4], [-4.22, 10.13, 43.22], [-4.22, 6.64, 43.22], [-4.28, 3.17, 43.21], [-6.26, 9.94, 43.22], [-6.26, 6.82, 43.21], [-2.26, 3.18, 43.09], [-1.51, 8.4, 42.2], [-7.46, 8.38, 42.2], [-1.07, 4.91, 42.22], [-7.04, 1.41, 42.19], [-1.07, 1.44, 42.22], [-7.04, 4.91, 42.19], [-9.78, 8.39, 42.34], [-3.85, 8.39, 42.1], [-10.39, 4.92, 42.33], [-4.6, 1.42, 42.1], [-10.39, 1.44, 42.33], [-4.6, 4.91, 42.09], [-8.09, 3.15, 41.3], [-0.41, 6.81, 41.18], [-0.42, 9.99, 41.18], [-10.11, 3.18, 41.12], [-10.11, 6.65, 41.11], [-10.11, 10.13, 41.12], [-8.1, 6.48, 41.0], [-8.09, 10.26, 41.0], [-0.4, 3.19, 40.9], [-6.27, 8.4, 40.23], [-2.22, 5.04, 40.14], [-2.23, 1.26, 40.14], [-4.24, 4.92, 40.02], [-4.25, 1.44, 40.02], [-4.24, 8.4, 40.02], [-6.28, 4.78, 39.95], [-6.28, 1.59, 39.95], [-2.22, 8.37, 39.83], [-1.54, 3.16, 38.92], [-7.41, 3.16, 38.9], [-1.12, 10.13, 38.92], [-6.99, 6.65, 38.9], [-1.12, 6.64, 38.92], [-6.99, 10.13, 38.89], [-9.75, 3.17, 39.0], [-3.88, 3.17, 38.82], [-10.43, 10.13, 39.0], [-4.56, 6.66, 38.82], [-10.43, 6.66, 38.99], [-4.56, 10.13, 38.82], [-8.09, 8.37, 37.98], [-0.41, 1.59, 37.86], [-0.42, 4.78, 37.86], [-10.11, 8.4, 37.8], [-10.11, 1.44, 37.8], [-10.11, 4.92, 37.8], [-8.1, 1.26, 37.68], [-8.09, 5.04, 37.68], [-0.4, 8.4, 37.59], [-6.27, 3.18, 36.91], [-2.22, 10.26, 36.82], [-2.23, 6.48, 36.82], [-4.24, 10.13, 36.7], [-4.25, 6.65, 36.7], [-4.24, 3.18, 36.7], [-6.28, 9.99, 36.64], [-6.28, 6.81, 36.64], [-2.22, 3.15, 36.51], [-1.54, 8.38, 35.6], [-7.41, 8.38, 35.58], [-1.12, 4.91, 35.61], [-6.99, 1.43, 35.58], [-1.12, 1.43, 35.6], [-6.99, 4.91, 35.58], [-9.75, 8.38, 35.68], [-3.88, 8.38, 35.5], [-10.43, 4.92, 35.68], [-4.56, 1.44, 35.5], [-10.43, 1.44, 35.68], [-4.56, 4.92, 35.5], [-8.09, 3.15, 34.67], [-0.41, 6.81, 34.54], [-0.42, 9.99, 34.55], [-10.11, 3.18, 34.48], [-10.11, 6.65, 34.48], [-10.11, 10.13, 34.48], [-8.1, 6.48, 34.36], [-8.09, 10.26, 34.36], [-0.4, 3.19, 34.27], [-6.27, 8.4, 33.59], [-2.22, 5.04, 33.5], [-2.23, 1.26, 33.5], [-4.24, 4.92, 33.38], [-4.25, 1.44, 33.38], [-4.24, 8.4, 33.38], [-6.28, 4.78, 33.32], [-6.28, 1.59, 33.32], [-2.24, 8.4, 33.26], [-1.6, 3.15, 32.34], [-7.36, 3.2, 32.21], [-1.09, 10.12, 32.33], [-6.95, 6.63, 32.22], [-1.14, 6.66, 32.33], [-6.97, 10.13, 32.27], [-9.7, 3.19, 32.36], [-3.99, 3.18, 32.16], [-10.33, 10.11, 32.37], [-4.58, 6.65, 32.1], [-10.41, 6.67, 32.38], [-4.55, 10.13, 32.19], [-8.09, 8.36, 31.26], [-0.33, 1.59, 31.36], [-0.43, 4.75, 31.3], [-10.13, 8.38, 31.16], [-10.01, 1.44, 31.21], [-10.14, 4.94, 31.17], [-7.98, 1.3, 31.0], [-8.13, 5.09, 30.99], [-0.42, 8.39, 30.97], [-6.19, 3.38, 30.09], [-2.17, 10.28, 30.28], [-2.23, 6.57, 30.34], [-4.19, 10.06, 30.06], [-4.23, 6.61, 29.84], [-4.17, 3.33, 29.92], [-6.24, 9.92, 29.99], [-6.28, 6.67, 29.77], [-2.18, 3.1, 30.1], [-1.54, 8.41, 29.0], [-7.58, 8.36, 29.06], [-1.3, 4.94, 29.17], [-6.76, 1.42, 29.0], [-1.06, 1.42, 29.21], [-7.34, 4.89, 28.76], [-9.97, 8.45, 29.05], [-3.78, 8.39, 28.88], [-10.64, 5.15, 29.11], [-4.32, 1.44, 28.94], [-10.53, 1.36, 29.18], [-3.72, 4.95, 28.5], [-8.47, 2.95, 28.43], [-0.98, 6.64, 27.56], [-0.68, 10.12, 27.73], [-10.53, 3.32, 27.97], [-10.54, 6.78, 27.52], [-10.04, 10.22, 27.83], [-8.33, 6.67, 27.7], [-7.85, 10.26, 27.66], [-0.91, 3.23, 27.58]], "largest_force_eV_per_A": 0.051}, "notes_on_the_results": {"warnings": ["LaYO₃'s bare levels, and so the dipole, are those of its partly filled plane, and may be far from a real surface's. So may the line-up, where the crystals hardly bond.", "In the slab of GdInO₃, the elements' potentials have shifted from the bulk's by amounts that differ by 0.34 eV, and their mean places its edges.", "The joined cell has rearranged, moving an atom of O in LaYO₃ by 3.6 Å, and another search could end elsewhere."]}, "run_times": ["structure search with the learned potential PET-MAD and D3 (340 atoms): 2,506 s on 16 vCPUs (AMD EPYC).", "r²SCAN+rVV10 potentials and edges of a bulk crystal in our DFT code (20 atoms): 8 s on 16 vCPUs (AMD EPYC).", "HSE06 band edges of a bulk crystal in our DFT code (20 atoms): 29 s on 60 vCPUs (AMD EPYC).", "r²SCAN+rVV10 potentials and edges of a bulk crystal in our DFT code (30 atoms): 11 s on 16 vCPUs (AMD EPYC).", "HSE06 band edges of a bulk crystal in our DFT code (30 atoms): 59 s on 60 vCPUs (AMD EPYC).", "r²SCAN+rVV10 relaxation of a slab in our DFT code, 2 runs (340 atoms): 6,789 to 9,866 s each on 60 vCPUs (Intel Xeon).", "r²SCAN+rVV10 single point of a slab in our DFT code (340 atoms): 785 s on 60 vCPUs (Intel Xeon).", "r²SCAN+rVV10 relaxation of a slab in our DFT code (160 atoms): 280 s on 16 vCPUs (Intel Xeon).", "r²SCAN+rVV10 single point of a slab in our DFT code (160 atoms): 155 s on 16 vCPUs (Intel Xeon).", "r²SCAN+rVV10 relaxation of a slab in our DFT code (180 atoms): 1,289 s on 16 vCPUs (Intel Xeon).", "r²SCAN+rVV10 single point of a slab in our DFT code (180 atoms): 542 s on 16 vCPUs (Intel Xeon)."]}